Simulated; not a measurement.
{"series": "Clusters of 5 atoms on Ti(0001)", "what_changes": "the metal", "about": "These values are gathered from the members' own records, and the series may have further members that aren't given here. A pair of members is compared in the methods that have both. The methods disagree on it if two put it in opposite orders, each by more than any stated margin, and it's otherwise too close to tell if one is within that margin. Signs are counted likewise. A percentage is null where the mean size is within the margin. Agreement between methods doesn't show that they're right.", "quantities": [{"quantity": "heaped less flat, for the whole cluster (positive if flat is lower), in eV", "methods_and_checks": ["Slab DFT in our DFT code, on the lowest flat and heaped clusters that a search with learned potentials and DFT found. Each semilocal method relaxed those, and any hybrid's or VASP's values are single points. A positive binding is a gain. One that breaks or much stretches a bond of the slab counts as reacted, and is used only where no other was found, or where most clusters react. A cluster is heaped if an atom sits on top of others, or stands over 1.2 Å above one and clearly further from the slab, so an upright one counts. Any other is called flat, and can be tilted, puckered or even three-dimensional. Either may be a saddle. This method missed our own marks against measurements. In r²SCAN+rVV10, dimers' binding on metals had a median error of 47% (0.09 eV; always guessing the measured median gives 34%), too strong in 6 of 14, with the right sign in 10 of 11 changes over 0.1 eV. Lone atoms' binding, nearly all on metals, had a median error of 26% (0.53 eV; always guessing the measured median gives 15%), too strong in 21 of 26, with the right sign in 48 of 62 changes over 0.1 eV. Whether the flat cluster of six is the lower gave the observed wetting in 50 of 59 pairs, and wrongly said 'wets' in 9 and 'does not wet' in 0, while guessing that metals alone are wetted gets 50. No nitride, silica or passivated face was among these. The search can miss a form's lowest cluster, and the slab, its mesh or a sheet's cell can be too small. A search of twice the effort from another seed, on 25 random pairs whose surface mostly stays intact, ended over 0.1 eV lower for 8 of 129 structures and as much higher for 1 (by at most 1.2 eV, or 11% of that one's binding against free atoms). It found 6 forms that the first hadn't, and missed 3. With a denser mesh (and a metal one layer thicker) or a wider sheet, the binding per atom of 12 clusters of four against free atoms moved by at most 0.09 eV (2%). Heaped less flat moved by at most 0.11 eV (10% of its mean size), but for one case whose new search missed the lowest heap, by 2.0 eV."], "members": [{"member": "Ag", "note": "Its own record lists doubts.", "PBEsol": 1.17, "r²SCAN+rVV10": 1.02, "RPBE": 0.96}, {"member": "Al", "note": "Its own record lists doubts.", "PBEsol": 1.37, "r²SCAN+rVV10": 1.34, "RPBE": 1.28}, {"member": "Au", "note": "Its own record lists doubts.", "PBEsol": 1.57, "r²SCAN+rVV10": 1.25, "RPBE": 1.45}, {"member": "Co", "note": "Its own record lists doubts.", "PBEsol": 2.46, "r²SCAN+rVV10": 1.35, "RPBE": 2.1}, {"member": "Cu", "note": "Its own record lists doubts.", "PBEsol": 1.28, "r²SCAN+rVV10": 1.11, "RPBE": 1.13}, {"member": "Fe", "note": "Its own record lists doubts.", "PBEsol": 1.76, "r²SCAN+rVV10": 1.65, "RPBE": 1.63}, {"member": "Mn", "note": "In r²SCAN+rVV10 its lone adatom is another, from a wider search. Its own record lists doubts.", "PBEsol": 1.43, "r²SCAN+rVV10": 1.02, "RPBE": 1.11}, {"member": "Mo", "note": "Its own record lists doubts.", "PBEsol": 0.73, "r²SCAN+rVV10": 0.76, "RPBE": 0.74}, {"member": "Nb", "note": "Its own record lists doubts.", "PBEsol": 0.8, "r²SCAN+rVV10": 0.75, "RPBE": 0.76}, {"member": "Ni", "note": "Its own record lists doubts.", "PBEsol": 2.41, "r²SCAN+rVV10": 2.04}, {"member": "Re", "note": "Its own record lists doubts.", "PBEsol": 1.93, "r²SCAN+rVV10": 2.04, "RPBE": 1.88}, {"member": "Sn", "note": "Its own record lists doubts.", "PBEsol": 0.76, "r²SCAN+rVV10": 0.52, "RPBE": 0.54}, {"member": "Ta", "note": "In r²SCAN+rVV10 its lone adatom is another, from a wider search. Its own record lists doubts.", "PBEsol": 1.3, "r²SCAN+rVV10": 1.29, "RPBE": 1.25}, {"member": "Ti", "note": "Its own record lists doubts.", "PBEsol": 1.63, "r²SCAN+rVV10": 1.3, "RPBE": 1.31}, {"member": "W", "note": "Its own record lists doubts.", "PBEsol": 0.81, "r²SCAN+rVV10": 0.8, "RPBE": 0.81}, {"member": "Zn", "note": "Its own record lists doubts.", "PBEsol": 1.28, "r²SCAN+rVV10": 1.17, "RPBE": 0.95}], "agreement": {"margin": 0.05, "r²SCAN+rVV10 against PBEsol": {"on_each_member's_sign": {"agree": 16, "disagree": 0}, "on_each_pair's_order": {"agree": 94, "disagree": 7, "too_close_to_tell": 19}, "mean_difference": -0.205, "mean_absolute_difference_as_percent_of_the_mean_size": 15.7, "mean_absolute_difference_in_changes_between_members_as_percent_of_their_mean_size": 46.3}, "RPBE against PBEsol": {"on_each_member's_sign": {"agree": 15, "disagree": 0}, "on_each_pair's_order": {"agree": 90, "disagree": 3, "too_close_to_tell": 12}, "mean_difference": -0.159, "mean_absolute_difference_as_percent_of_the_mean_size": 11.8, "mean_absolute_difference_in_changes_between_members_as_percent_of_their_mean_size": 27.2}}}, {"quantity": "binding per atom, against lone adatoms, in eV", "methods_and_checks": ["Slab DFT in our DFT code, on the lowest flat and heaped clusters that a search with learned potentials and DFT found. Each semilocal method relaxed those, and any hybrid's or VASP's values are single points. A positive binding is a gain. One that breaks or much stretches a bond of the slab counts as reacted, and is used only where no other was found, or where most clusters react. A cluster is heaped if an atom sits on top of others, or stands over 1.2 Å above one and clearly further from the slab, so an upright one counts. Any other is called flat, and can be tilted, puckered or even three-dimensional. Either may be a saddle. This method missed our own marks against measurements. In r²SCAN+rVV10, dimers' binding on metals had a median error of 47% (0.09 eV; always guessing the measured median gives 34%), too strong in 6 of 14, with the right sign in 10 of 11 changes over 0.1 eV. Lone atoms' binding, nearly all on metals, had a median error of 26% (0.53 eV; always guessing the measured median gives 15%), too strong in 21 of 26, with the right sign in 48 of 62 changes over 0.1 eV. Whether the flat cluster of six is the lower gave the observed wetting in 50 of 59 pairs, and wrongly said 'wets' in 9 and 'does not wet' in 0, while guessing that metals alone are wetted gets 50. No nitride, silica or passivated face was among these. The search can miss a form's lowest cluster, and the slab, its mesh or a sheet's cell can be too small. A search of twice the effort from another seed, on 25 random pairs whose surface mostly stays intact, ended over 0.1 eV lower for 8 of 129 structures and as much higher for 1 (by at most 1.2 eV, or 11% of that one's binding against free atoms). It found 6 forms that the first hadn't, and missed 3. With a denser mesh (and a metal one layer thicker) or a wider sheet, the binding per atom of 12 clusters of four against free atoms moved by at most 0.09 eV (2%). Heaped less flat moved by at most 0.11 eV (10% of its mean size), but for one case whose new search missed the lowest heap, by 2.0 eV."], "members": [{"member": "Ag", "note": "Its own record lists doubts.", "PBEsol": 0.1, "r²SCAN+rVV10": 0.23, "RPBE": 0.05}, {"member": "Al", "note": "Its own record lists doubts.", "PBEsol": 0.29, "r²SCAN+rVV10": 0.39, "RPBE": 0.26}, {"member": "Au", "note": "Its own record lists doubts.", "PBEsol": -0.03, "r²SCAN+rVV10": 0.12, "RPBE": -0.04}, {"member": "Bi", "note": "Its own record lists doubts.", "PBEsol": 0.04, "r²SCAN+rVV10": 0.0, "RPBE": -0.02}, {"member": "Co", "note": "Its own record lists doubts.", "PBEsol": 0.06, "r²SCAN+rVV10": 0.32, "RPBE": 0.08}, {"member": "Cu", "note": "Its own record lists doubts.", "PBEsol": 0.21, "r²SCAN+rVV10": 0.36, "RPBE": 0.18}, {"member": "Fe", "note": "Its own record lists doubts.", "PBEsol": 0.07, "r²SCAN+rVV10": 0.42, "RPBE": 0.2}, {"member": "Ir", "note": "Its own record lists doubts.", "PBEsol": -0.07, "r²SCAN+rVV10": 0.21, "RPBE": -0.11}, {"member": "Mg", "note": "Its own record lists doubts.", "PBEsol": -0.02, "r²SCAN+rVV10": -0.08, "RPBE": -0.02}, {"member": "Mn", "note": "In r²SCAN+rVV10 its lone adatom is another, from a wider search. Its own record lists doubts.", "PBEsol": 0.32, "r²SCAN+rVV10": 0.11, "RPBE": 0.16}, {"member": "Mo", "note": "Its own record lists doubts.", "PBEsol": 0.62, "r²SCAN+rVV10": 0.79, "RPBE": 0.65}, {"member": "Nb", "note": "Its own record lists doubts.", "PBEsol": 0.91, "r²SCAN+rVV10": 0.69, "RPBE": 0.8}, {"member": "Ni", "note": "Its own record lists doubts.", "PBEsol": 0.16, "r²SCAN+rVV10": 0.34, "RPBE": 0.17}, {"member": "Pd", "note": "Its own record lists doubts.", "PBEsol": 0.05, "r²SCAN+rVV10": 0.26, "RPBE": 0.05}, {"member": "Pt", "note": "Its own record lists doubts.", "PBEsol": -0.05, "r²SCAN+rVV10": 0.21, "RPBE": -0.09}, {"member": "Re", "note": "Its own record lists doubts.", "PBEsol": 0.39, "r²SCAN+rVV10": 0.61, "RPBE": 0.36}, {"member": "Rh", "note": "Its own record lists doubts.", "PBEsol": -0.05, "r²SCAN+rVV10": 0.25, "RPBE": -0.05}, {"member": "Ru", "note": "Its own record lists doubts.", "PBEsol": -0.07, "r²SCAN+rVV10": 0.19, "RPBE": -0.06}, {"member": "Sb", "note": "Its own record lists doubts.", "PBEsol": -0.03}, {"member": "Sn", "note": "Its own record lists doubts.", "PBEsol": 0.14, "r²SCAN+rVV10": 0.11, "RPBE": 0.01}, {"member": "Ta", "note": "In r²SCAN+rVV10 its lone adatom is another, from a wider search. Its own record lists doubts.", "PBEsol": 1.15, "r²SCAN+rVV10": 1.11, "RPBE": 1.07}, {"member": "Ti", "note": "Its own record lists doubts.", "PBEsol": 0.41, "r²SCAN+rVV10": 0.13, "RPBE": 0.33}, {"member": "W", "note": "Its own record lists doubts.", "PBEsol": 0.94, "r²SCAN+rVV10": 1.13, "RPBE": 0.93}, {"member": "Zn", "note": "Its own record lists doubts.", "PBEsol": 0.11, "r²SCAN+rVV10": 0.21, "RPBE": 0.04}], "agreement": {"margin": 0.04, "r²SCAN+rVV10 against PBEsol": {"on_each_member's_sign": {"agree": 16, "disagree": 4, "too_close_to_tell": 3}, "on_each_pair's_order": {"agree": 160, "disagree": 42, "too_close_to_tell": 51}, "mean_difference": 0.106, "mean_absolute_difference_as_percent_of_the_mean_size": 66.9, "mean_absolute_difference_in_changes_between_members_as_percent_of_their_mean_size": 54.4}, "RPBE against PBEsol": {"on_each_member's_sign": {"agree": 18, "disagree": 0, "too_close_to_tell": 5}, "on_each_pair's_order": {"agree": 205, "disagree": 2, "too_close_to_tell": 46}, "mean_difference": -0.0317, "mean_absolute_difference_as_percent_of_the_mean_size": 18.1, "mean_absolute_difference_in_changes_between_members_as_percent_of_their_mean_size": 18.2}}}, {"quantity": "energy per atom over the bulk metal, in eV", "methods_and_checks": ["Slab DFT in our DFT code, on the lowest flat and heaped clusters that a search with learned potentials and DFT found. Each semilocal method relaxed those, and any hybrid's or VASP's values are single points. A positive binding is a gain. One that breaks or much stretches a bond of the slab counts as reacted, and is used only where no other was found, or where most clusters react. A cluster is heaped if an atom sits on top of others, or stands over 1.2 Å above one and clearly further from the slab, so an upright one counts. Any other is called flat, and can be tilted, puckered or even three-dimensional. Either may be a saddle. This method missed our own marks against measurements. In r²SCAN+rVV10, dimers' binding on metals had a median error of 47% (0.09 eV; always guessing the measured median gives 34%), too strong in 6 of 14, with the right sign in 10 of 11 changes over 0.1 eV. Lone atoms' binding, nearly all on metals, had a median error of 26% (0.53 eV; always guessing the measured median gives 15%), too strong in 21 of 26, with the right sign in 48 of 62 changes over 0.1 eV. Whether the flat cluster of six is the lower gave the observed wetting in 50 of 59 pairs, and wrongly said 'wets' in 9 and 'does not wet' in 0, while guessing that metals alone are wetted gets 50. No nitride, silica or passivated face was among these. The search can miss a form's lowest cluster, and the slab, its mesh or a sheet's cell can be too small. A search of twice the effort from another seed, on 25 random pairs whose surface mostly stays intact, ended over 0.1 eV lower for 8 of 129 structures and as much higher for 1 (by at most 1.2 eV, or 11% of that one's binding against free atoms). It found 6 forms that the first hadn't, and missed 3. With a denser mesh (and a metal one layer thicker) or a wider sheet, the binding per atom of 12 clusters of four against free atoms moved by at most 0.09 eV (2%). Heaped less flat moved by at most 0.11 eV (10% of its mean size), but for one case whose new search missed the lowest heap, by 2.0 eV."], "members": [{"member": "Ag", "note": "Its own record lists doubts.", "PBEsol": -0.29, "r²SCAN+rVV10": -0.07, "RPBE": -0.44}, {"member": "Al", "note": "Its own record lists doubts.", "PBEsol": -0.4, "r²SCAN+rVV10": -0.31, "RPBE": -0.36}, {"member": "Au", "note": "Its own record lists doubts.", "PBEsol": -0.93, "r²SCAN+rVV10": -0.73, "RPBE": -1.14}, {"member": "Co", "note": "Its own record lists doubts.", "PBEsol": -0.01, "r²SCAN+rVV10": 0.42, "RPBE": -0.05}, {"member": "Cu", "note": "Its own record lists doubts.", "PBEsol": -0.01, "r²SCAN+rVV10": 0.16, "RPBE": -0.18}, {"member": "Fe", "note": "Its own record lists doubts.", "PBEsol": 0.32, "r²SCAN+rVV10": 0.55, "RPBE": 0.22}, {"member": "Ir", "note": "Its own record lists doubts.", "PBEsol": -0.8, "r²SCAN+rVV10": -0.67, "RPBE": -1.03}, {"member": "Mg", "note": "Its own record lists doubts.", "PBEsol": -0.43, "r²SCAN+rVV10": -0.25, "RPBE": -0.28}, {"member": "Mo", "note": "Its own record lists doubts.", "PBEsol": 0.9, "r²SCAN+rVV10": 1.15, "RPBE": 0.81}, {"member": "Nb", "note": "Its own record lists doubts.", "PBEsol": 0.68, "r²SCAN+rVV10": 0.88, "RPBE": 0.63}, {"member": "Ni", "note": "Its own record lists doubts.", "PBEsol": -0.31, "r²SCAN+rVV10": 0.02, "RPBE": -0.42}, {"member": "Pd", "note": "Its own record lists doubts.", "PBEsol": -1.04, "r²SCAN+rVV10": -0.81, "RPBE": -1.19}, {"member": "Pt", "note": "Its own record lists doubts.", "PBEsol": -1.45, "r²SCAN+rVV10": -1.3, "RPBE": -1.65}, {"member": "Re", "note": "Its own record lists doubts.", "PBEsol": 0.94, "r²SCAN+rVV10": 1.14, "RPBE": 0.79}, {"member": "Rh", "note": "Its own record lists doubts.", "PBEsol": -0.93, "r²SCAN+rVV10": -0.77, "RPBE": -1.12}, {"member": "Ru", "note": "Its own record lists doubts.", "PBEsol": -0.12, "r²SCAN+rVV10": 0.03, "RPBE": -0.33}, {"member": "Ta", "note": "In r²SCAN+rVV10 its lone adatom is another, from a wider search. Its own record lists doubts.", "PBEsol": 0.91, "r²SCAN+rVV10": 1.19, "RPBE": 0.88}, {"member": "Ti", "note": "Its own record lists doubts.", "PBEsol": 0.32, "r²SCAN+rVV10": 0.55, "RPBE": 0.38}, {"member": "W", "note": "Its own record lists doubts.", "PBEsol": 1.4, "r²SCAN+rVV10": 1.74, "RPBE": 1.32}, {"member": "Zn", "note": "Its own record lists doubts.", "PBEsol": -0.39, "r²SCAN+rVV10": -0.23, "RPBE": -0.48}], "agreement": {"margin": 0.04, "r²SCAN+rVV10 against PBEsol": {"on_each_member's_sign": {"agree": 16, "disagree": 0, "too_close_to_tell": 4}, "on_each_pair's_order": {"agree": 178, "disagree": 0, "too_close_to_tell": 12}, "mean_difference": 0.216, "mean_absolute_difference_as_percent_of_the_mean_size": 34.4, "mean_absolute_difference_in_changes_between_members_as_percent_of_their_mean_size": 9.9}, "RPBE against PBEsol": {"on_each_member's_sign": {"agree": 18, "disagree": 0, "too_close_to_tell": 2}, "on_each_pair's_order": {"agree": 173, "disagree": 5, "too_close_to_tell": 12}, "mean_difference": -0.1, "mean_absolute_difference_as_percent_of_the_mean_size": 19.9, "mean_absolute_difference_in_changes_between_members_as_percent_of_their_mean_size": 12.6}}}]}